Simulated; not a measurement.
{"material": "I4₁/amd Sn(110) on Cm B₄C(010)", "family": "metals on semiconductors and insulators", "design": {"substrate": "B4C", "film": "Sn", "fit": 1}, "method": "One abrupt interface between two stoichiometric slabs in vacuum, at 0 K, with the film strained to the substrate. Indices are on the axes of each space group's standard setting. Each crystal was relaxed beforehand in r²SCAN+rVV10 in VASP. The learned potential PET-MAD ranked its faces and endings, and with D3 chose the arrangement, and but for magnetic metals and some other magnets set the film's thinning and inner displacements and each slab's far face, which DFT holds as they are. r²SCAN+rVV10 in our DFT code (PAW, 480 eV, dipole correction) relaxed up to 6 Å on each side of the interface, and the same atoms of each slab alone, for up to three pairs of endings. The values are those of the pair with the highest work of separation less the cost of its two cuts, which is the potential's less what the bare slabs gain in DFT. Band edges are those of the unstrained bulk crystals in HSE06, plus any spin–orbit shift from r²SCAN in VASP, lined up by the atoms' potentials in each slab's middle, and followed to the interface along any field there.", "check_against_measurements": {"summary": "The barriers were compared with published measurements on 249 pairs, whatever face was measured and with a pair's two barriers related by its measured gap, and were 0.45 eV off for electrons and 0.53 for holes (root mean square), with the largest misses on wide gaps. Their differences between two substrates under one metal beat predicting none, though for electrons only narrowly without the gaps of over 5 eV, but those between two metals on one substrate didn't: they were 0.44 eV off against 0.38, though 70% of those measured at 0.2 eV or more had the right sign. The works were compared with those of 62 pairs, mostly from liquid drops on ceramics or glass and then raised by 28% (the median by which the solid metals' calculated surface energies exceed their liquids' measured surface tensions), and were 0.76 J/m² too high on average, most of all on nitrides, SiC and diamond, and their differences were worse than predicting none (1.04 against 0.54 J/m²). The dipole is unchecked. Where two metals' barriers were calculated to differ by 0.65 eV or more, the measured difference was typically a third of that, so a ranking of metals is the calculation's, and may not hold in real contacts. The 25 electron barriers that were calculated at 0.6 eV or less, with 1.5 eV or more for holes, were 0.5 eV too low on average. About a fifth of the library was added after this comparison: most of its magnets, ordered alloys and semimetals, every crystal of over 24 atoms, and those with Pr, Nd or a noble gas. Eleven electron barriers with those metals, seven of them Cr's, were then 0.77 eV off, or 0.43 without Cr on BN, which was 2.2 eV too low. Three more were stopped unfinished.", "properties": {"electron barrier": {"bar": "missed, with an error in a change of substrate of 0.63 eV, against a bar of 0.40 and 1.31 for predicting no change", "least_change_taken_as_resolved": "0.65 eV"}, "hole barrier": {"bar": "missed, with an error in a change of substrate of 0.80 eV, against a bar of 0.40 and 1.71 for predicting no change", "least_change_taken_as_resolved": "0.8 eV"}}, "failed": {"a barrier's change between two metals on one substrate": "an error of 0.44 eV, against a bar of 0.40 and 0.38 for predicting no change", "work of separation": "an error in a change of 1.04 J/m², against a bar of 0.45 and 0.54 for predicting no change"}}, "known_limit": "Against measurements of liquid metals on crystals with a gap, this method's works of separation did worse than predicting no change. They are those of ideal, clean faces, and can be many times the measured ones, above all on diamond, SiC and nitrides.", "warnings": ["B₄C is a small ordered cell, which stands for a crystal whose mixed atoms are usually disordered. Its gap and band edges may differ from a random one's by a few tenths of an eV.", "Real boron carbide's gap is much narrower than any ordered cell's.", "Nothing tests how far the two crystals would react in time, or whether this interface could be grown. Other faces, endings or oxygen contents can give very different values."], "caution": "Some of these results are doubtful; see the notes after them.", "substrate": {"formula": "B4C", "space_group": "Cm", "lattice_lengths_A": [8.747, 5.592, 5.041], "face": "(010)", "cells_in_the_ending": 1, "outer_planes_before_relaxing": "B₂, B₂ at 0.5 Å, B₄C₃ at 1.4 Å, B₂ at 2.3 Å", "on_the_relaxed_bare_face": "each element's outermost atom lies at a depth of 0.0 Å for B and 1.3 Å for C", "hse06_gap_eV": 3.78, "r2scan_rvv10_gap_without_spin_orbit_coupling_eV": 3.19, "spin_orbit_coupling_included": false, "bare_ionisation_energy_eV": 6.06, "bare_electron_affinity_eV": 2.27}, "film": {"formula": "Sn", "space_group": "I4_1/amd", "lattice_lengths_A": [5.836, 5.836, 3.185], "face": "(110)", "cells_in_the_ending": 1, "outer_planes_before_relaxing": "Sn, Sn at 2.1 Å", "note": "The lattice lengths are the unstrained crystal's, and the bare levels the strained film's.", "bare_work_function_eV": 4.55}, "fit": "6 cells of Sn(110) on 2 of B₄C(010), with [1-1-1] along [100], in 77.3 Å² and 216 atoms; the film is strained by +1.8% and −3.7% in the plane and +1.1% along its normal", "values": {"electron_barrier_eV": 1.9, "hole_barrier_eV": 1.88, "work_of_separation_J_per_m2": 3.0, "shortest_distance_across_A": 2.23, "interface_dipole_eV": 0.37}, "standard_errors": {}, "definitions": {"electron_barrier_eV": "The substrate's conduction edge less the Fermi level.", "hole_barrier_eV": "The Fermi level less the substrate's valence edge.", "work_of_separation_J_per_m2": "The energy to part the interface into two relaxed slabs, with the film still strained.", "shortest_distance_across_A": "The shortest distance between an atom of the substrate and one of the film.", "interface_dipole_eV": "How far joining raises the film's levels against the substrate's, from where a common vacuum level puts them."}, "search": ["the learned potential PET-MAD, with D3's dispersion, relaxed 32 placings of 2 pairs of endings, and has a work of separation of 2.96 J/m² for this one", "B₄C ends, before relaxing and in one cell of its face, in B₂, B₂ at 0.5 Å, B₄C₃ at 1.4 Å, B₂ at 2.3 Å", "Sn ends, before relaxing and in one cell of its face, in Sn, Sn at 2.1 Å"], "other_endings": ["in the same DFT with B₄C ending in B, B₂ at 0.5 Å, B at 1.0 Å, B₄C₃ at 1.9 Å (the cut goes through a plane of B₂, and leaves it partly filled, with B), which ranks 1.73 J/m² behind: electron barrier 2.59 eV, hole barrier 1.20 eV, dipole −0.37 eV and work of separation 0.93 J/m², with a bare ionisation energy of 6.12 eV for B₄C and Sn–B nearest across (its joined cell's furthest atom, of Sn, moved 2.05 Å; less sure, for states deep in a bare slab's gap, a rearranged joined cell, the start of a reaction or of mixing and a slab that may have changed form)"], "bonding": "shortest distance across 2.23 Å (Sn–C, the film's atom first); contacts within 1.17 times their covalent radii and 0.7 Å of both atoms' shortest: Sn–C 5.2 per nm² at 2.23–2.39 Å, Sn–B 10.3 per nm² at 2.29–2.34 Å", "structure": {"cell_A": [[-4.211, 7.666, 0.0], [-5.872, -7.666, 0.0], [0.0, 0.0, 43.2]], "symbols": "B B B B B B B B C C C B B B B B B B B B B B B C C C B B B B B B B B B B B B C C C B B B B B B B B B B B B C C C B B B B B B B B B B B B C C C B B B B B B B B B B B B C C C B B B B B B B B B B B B C C C B B B B B B B B B B B B C C C B B B B B B B B B B B B C C C B B B B B B B B B B B B C C C B B B B B B B B B B B B C C C B B B B B B B B B B B B C C C B B B B Sn Sn Sn Sn Sn Sn Sn Sn Sn Sn Sn Sn Sn Sn Sn Sn Sn Sn Sn Sn Sn Sn Sn Sn Sn Sn Sn Sn Sn Sn Sn Sn Sn Sn Sn Sn", "substrate_atoms": 180, "positions_from_the_learned_potential_A": [[-7.91, -2.79, 7.24], [-6.5, -1.96, 7.23], [-6.5, -3.5, 7.77], [-7.9, -1.26, 7.78], [-2.15, 3.76, 8.54], [-5.41, -2.39, 8.55], [-6.35, -0.84, 8.53], [-1.74, 1.48, 8.29], [-2.98, 5.3, 8.57], [-0.73, 0.56, 8.66], [-2.77, 2.39, 8.65], [-7.94, -1.08, 9.49], [-6.45, -3.66, 9.49], [-5.83, -6.65, 9.9], [-3.51, 1.91, 9.91], [-6.44, -1.91, 9.98], [-7.95, -2.82, 9.99], [-3.52, 0.2, 10.45], [-5.84, -4.94, 10.46], [-5.05, 0.01, 11.35], [-2.5, 1.41, 11.35], [-3.47, 2.93, 11.35], [-3.87, 5.32, 11.4], [-0.86, 1.5, 11.36], [-2.79, 4.38, 11.35], [-5.77, -1.41, 11.35], [-5.84, -4.93, 12.25], [-3.51, 0.19, 12.26], [-7.94, -2.82, 12.71], [-6.44, -1.91, 12.72], [-3.51, 1.92, 12.77], [-5.83, -6.65, 12.79], [-6.45, -3.64, 13.24], [-7.95, -1.1, 13.25], [-2.11, 3.83, 14.15], [-5.44, -2.41, 14.15], [-6.41, -0.89, 14.15], [-1.78, 1.49, 14.15], [-2.96, 5.34, 14.15], [-0.69, 0.56, 14.15], [-2.85, 2.44, 14.15], [-7.95, -1.1, 15.05], [-6.45, -3.64, 15.05], [-5.83, -6.65, 15.5], [-3.51, 1.92, 15.52], [-6.44, -1.91, 15.57], [-7.94, -2.82, 15.58], [-3.51, 0.19, 16.03], [-5.84, -4.93, 16.04], [-5.04, -0.0, 16.94], [-2.51, 1.42, 16.94], [-3.47, 2.94, 16.94], [-3.89, 5.32, 16.94], [-0.86, 1.51, 16.94], [-2.8, 4.39, 16.94], [-5.78, -1.4, 16.94], [-5.84, -4.93, 17.84], [-3.51, 0.19, 17.85], [-7.94, -2.82, 18.3], [-6.44, -1.91, 18.31], [-3.51, 1.92, 18.36], [-5.83, -6.65, 18.38], [-6.45, -3.64, 18.83], [-7.95, -1.1, 18.84], [-2.12, 3.82, 19.72], [-5.44, -2.42, 19.72], [-6.41, -0.9, 19.74], [-1.77, 1.48, 19.71], [-2.97, 5.32, 19.72], [-0.67, 0.56, 19.74], [-2.86, 2.42, 19.75], [-7.95, -1.1, 20.65], [-6.45, -3.64, 20.61], [-5.82, -6.65, 21.1], [-3.55, 1.93, 21.12], [-6.45, -1.93, 21.14], [-7.97, -2.82, 21.13], [-3.55, 0.17, 21.57], [-5.81, -4.91, 21.57], [-5.1, -0.06, 22.57], [-2.51, 1.41, 22.45], [-3.45, 2.92, 22.59], [-3.87, 5.33, 22.68], [-0.88, 1.53, 22.45], [-2.79, 4.39, 22.5], [-5.82, -1.49, 22.53], [-5.89, -4.87, 23.33], [-3.48, 0.15, 23.31], [-3.38, 1.77, 23.95], [-5.99, -6.5, 23.93], [-2.87, -2.79, 7.24], [-5.67, 5.7, 7.23], [-5.67, 4.17, 7.77], [-2.86, -1.26, 7.78], [-7.19, 3.76, 8.54], [-4.58, 5.27, 8.55], [-1.31, -0.84, 8.53], [-6.78, 1.48, 8.29], [-3.81, -2.36, 8.57], [-5.77, 0.56, 8.66], [-7.81, 2.39, 8.65], [-2.9, -1.08, 9.49], [-5.62, 4.01, 9.49], [-5.0, 1.02, 9.9], [-8.55, 1.91, 9.91], [-5.61, 5.76, 9.98], [-2.91, -2.82, 9.99], [-8.56, 0.2, 10.45], [-5.0, 2.72, 10.46], [-5.88, -7.66, 11.35], [-7.54, 1.41, 11.35], [-4.3, -4.74, 11.35], [-4.7, -2.35, 11.4], [-5.9, 1.5, 11.36], [-3.62, -3.28, 11.35], [-4.94, 6.26, 11.35], [-5.01, 2.73, 12.25], [-8.55, 0.19, 12.26], [-2.9, -2.82, 12.71], [-5.61, 5.76, 12.72], [-8.55, 1.92, 12.77], [-5.0, 1.02, 12.79], [-5.62, 4.02, 13.24], [-2.91, -1.1, 13.25], [-7.15, 3.83, 14.15], [-4.61, 5.25, 14.15], [-1.37, -0.89, 14.15], [-6.82, 1.49, 14.15], [-3.79, -2.33, 14.15], [-5.73, 0.56, 14.15], [-7.89, 2.44, 14.15], [-2.91, -1.1, 15.05], [-5.62, 4.02, 15.05], [-5.0, 1.02, 15.5], [-8.55, 1.92, 15.52], [-5.61, 5.76, 15.57], [-2.9, -2.82, 15.58], [-8.55, 0.19, 16.03], [-5.01, 2.73, 16.04], [-4.21, 7.66, 16.94], [-7.55, 1.42, 16.94], [-4.3, -4.73, 16.94], [-4.72, -2.35, 16.94], [-5.9, 1.51, 16.94], [-3.63, -3.28, 16.94], [-4.95, 6.27, 16.94], [-5.01, 2.73, 17.84], [-8.55, 0.19, 17.85], [-2.9, -2.82, 18.3], [-5.61, 5.76, 18.31], [-8.55, 1.92, 18.36], [-5.0, 1.02, 18.38], [-5.62, 4.02, 18.83], [-2.91, -1.1, 18.84], [-7.14, 3.83, 19.74], [-4.61, 5.24, 19.73], [-1.35, -0.89, 19.73], [-6.8, 1.49, 19.7], [-3.79, -2.34, 19.72], [-5.73, 0.55, 19.75], [-7.87, 2.42, 19.75], [-2.91, -1.1, 20.6], [-5.62, 4.02, 20.67], [-5.05, 1.02, 21.14], [-8.51, 1.92, 21.15], [-5.58, 5.75, 21.13], [-2.89, -2.8, 21.14], [-8.56, 0.18, 21.7], [-5.03, 2.73, 21.74], [-0.05, 0.02, 22.58], [-7.57, 1.44, 22.66], [-4.26, -4.67, 22.57], [-4.7, -2.36, 22.57], [-5.9, 1.46, 22.65], [-3.58, -3.22, 22.5], [-4.96, 6.25, 22.53], [-4.91, 2.6, 23.57], [-8.69, 0.32, 23.55], [-4.45, -5.65, 23.99], [-4.9, 0.9, 24.01], [-4.43, -2.93, 35.97], [-5.5, -1.02, 33.96], [-3.46, -1.65, 31.8], [-6.95, -2.68, 29.5], [-4.54, -2.38, 27.4], [-2.42, -1.79, 23.94], [-6.54, 0.9, 35.97], [-7.6, 2.81, 33.96], [-5.57, 2.18, 31.8], [-9.07, 1.19, 29.82], [-5.64, 0.07, 26.0], [-7.94, 2.57, 26.06], [-6.39, -5.49, 35.97], [-7.45, -3.58, 33.96], [-5.42, -4.21, 31.8], [-2.96, 2.41, 29.67], [-6.19, -5.0, 27.66], [-7.0, -2.92, 23.95], [-8.49, -1.66, 35.97], [-9.56, 0.25, 33.96], [-7.52, -0.38, 31.8], [-5.03, 6.28, 29.67], [-3.51, 5.05, 27.48], [-8.22, -0.9, 25.47], [-2.47, -0.38, 35.97], [-3.54, 1.53, 33.96], [-1.5, 0.9, 31.8], [-5.11, -0.22, 29.88], [-2.63, -0.12, 27.79], [-1.76, 1.43, 25.53], [-4.58, 3.46, 35.97], [-5.64, 5.37, 33.96], [-3.61, 4.74, 31.8], [-2.94, -3.82, 29.73], [-5.48, 2.08, 28.03], [-5.44, 3.9, 25.44]], "relaxed_positions_A": [[-7.91, -2.79, 7.24], [-6.5, -1.96, 7.23], [-6.5, -3.5, 7.77], [-7.9, -1.26, 7.78], [-2.15, 3.76, 8.54], [-5.41, -2.39, 8.55], [-6.35, -0.84, 8.53], [-1.74, 1.48, 8.29], [-2.98, 5.3, 8.57], [-0.73, 0.56, 8.66], [-2.77, 2.39, 8.65], [-7.94, -1.08, 9.49], [-6.45, -3.66, 9.49], [-5.83, -6.65, 9.9], [-3.51, 1.91, 9.91], [-6.44, -1.91, 9.98], [-7.95, -2.82, 9.99], [-3.52, 0.2, 10.45], [-5.84, -4.94, 10.46], [-5.05, 0.01, 11.35], [-2.5, 1.41, 11.35], [-3.47, 2.93, 11.35], [-3.87, 5.32, 11.4], [-0.86, 1.5, 11.36], [-2.79, 4.38, 11.35], [-5.77, -1.41, 11.35], [-5.84, -4.93, 12.25], [-3.51, 0.19, 12.26], [-7.94, -2.82, 12.71], [-6.44, -1.91, 12.72], [-3.51, 1.92, 12.77], [-5.83, -6.65, 12.79], [-6.45, -3.64, 13.24], [-7.95, -1.1, 13.25], [-2.11, 3.83, 14.15], [-5.44, -2.41, 14.15], [-6.41, -0.89, 14.15], [-1.78, 1.49, 14.15], [-2.96, 5.34, 14.15], [-0.69, 0.56, 14.15], [-2.85, 2.44, 14.15], [-7.95, -1.1, 15.05], [-6.45, -3.64, 15.05], [-5.83, -6.65, 15.5], [-3.51, 1.92, 15.52], [-6.44, -1.91, 15.57], [-7.94, -2.82, 15.58], [-3.51, 0.19, 16.03], [-5.84, -4.93, 16.04], [-5.04, -0.0, 16.94], [-2.51, 1.42, 16.94], [-3.47, 2.94, 16.94], [-3.89, 5.32, 16.94], [-0.86, 1.51, 16.94], [-2.8, 4.39, 16.94], [-5.78, -1.4, 16.94], [-5.84, -4.93, 17.84], [-3.51, 0.19, 17.85], [-7.94, -2.82, 18.3], [-6.44, -1.91, 18.31], [-3.51, 1.92, 18.36], [-5.83, -6.65, 18.38], [-6.45, -3.64, 18.83], [-7.95, -1.1, 18.84], [-2.11, 3.83, 19.73], [-5.44, -2.41, 19.73], [-6.41, -0.89, 19.75], [-1.78, 1.49, 19.74], [-2.96, 5.34, 19.73], [-0.68, 0.56, 19.74], [-2.86, 2.43, 19.75], [-7.95, -1.11, 20.66], [-6.45, -3.64, 20.61], [-5.81, -6.66, 21.1], [-3.53, 1.93, 21.12], [-6.44, -1.93, 21.15], [-7.96, -2.82, 21.15], [-3.54, 0.17, 21.57], [-5.82, -4.92, 21.58], [-5.09, -0.07, 22.57], [-2.5, 1.4, 22.46], [-3.44, 2.92, 22.59], [-3.87, 5.31, 22.7], [-0.87, 1.52, 22.46], [-2.78, 4.38, 22.52], [-5.82, -1.48, 22.55], [-5.88, -4.89, 23.34], [-3.48, 0.15, 23.33], [-3.37, 1.77, 23.96], [-5.99, -6.53, 23.95], [-2.87, -2.79, 7.24], [-5.67, 5.7, 7.23], [-5.67, 4.17, 7.77], [-2.86, -1.26, 7.78], [-7.19, 3.76, 8.54], [-4.58, 5.27, 8.55], [-1.31, -0.84, 8.53], [-6.78, 1.48, 8.29], [-3.81, -2.36, 8.57], [-5.77, 0.56, 8.66], [-7.81, 2.39, 8.65], [-2.9, -1.08, 9.49], [-5.62, 4.01, 9.49], [-5.0, 1.02, 9.9], [-8.55, 1.91, 9.91], [-5.61, 5.76, 9.98], [-2.91, -2.82, 9.99], [-8.56, 0.2, 10.45], [-5.0, 2.72, 10.46], [-5.88, -7.66, 11.35], [-7.54, 1.41, 11.35], [-4.3, -4.74, 11.35], [-4.7, -2.35, 11.4], [-5.9, 1.5, 11.36], [-3.62, -3.28, 11.35], [-4.94, 6.26, 11.35], [-5.01, 2.73, 12.25], [-8.55, 0.19, 12.26], [-2.9, -2.82, 12.71], [-5.61, 5.76, 12.72], [-8.55, 1.92, 12.77], [-5.0, 1.02, 12.79], [-5.62, 4.02, 13.24], [-2.91, -1.1, 13.25], [-7.15, 3.83, 14.15], [-4.61, 5.25, 14.15], [-1.37, -0.89, 14.15], [-6.82, 1.49, 14.15], [-3.79, -2.33, 14.15], [-5.73, 0.56, 14.15], [-7.89, 2.44, 14.15], [-2.91, -1.1, 15.05], [-5.62, 4.02, 15.05], [-5.0, 1.02, 15.5], [-8.55, 1.92, 15.52], [-5.61, 5.76, 15.57], [-2.9, -2.82, 15.58], [-8.55, 0.19, 16.03], [-5.01, 2.73, 16.04], [-4.21, 7.66, 16.94], [-7.55, 1.42, 16.94], [-4.3, -4.73, 16.94], [-4.72, -2.35, 16.94], [-5.9, 1.51, 16.94], [-3.63, -3.28, 16.94], [-4.95, 6.27, 16.94], [-5.01, 2.73, 17.84], [-8.55, 0.19, 17.85], [-2.9, -2.82, 18.3], [-5.61, 5.76, 18.31], [-8.55, 1.92, 18.36], [-5.0, 1.02, 18.38], [-5.62, 4.02, 18.83], [-2.91, -1.1, 18.84], [-7.14, 3.83, 19.74], [-4.61, 5.25, 19.73], [-1.36, -0.89, 19.73], [-6.82, 1.49, 19.73], [-3.79, -2.33, 19.72], [-5.74, 0.56, 19.75], [-7.88, 2.43, 19.75], [-2.9, -1.1, 20.61], [-5.61, 4.02, 20.67], [-5.03, 1.0, 21.13], [-8.51, 1.93, 21.15], [-5.59, 5.76, 21.15], [-2.89, -2.81, 21.16], [-8.55, 0.18, 21.7], [-5.02, 2.73, 21.72], [-0.04, 0.0, 22.58], [-7.56, 1.44, 22.65], [-4.26, -4.67, 22.58], [-4.7, -2.35, 22.6], [-5.89, 1.47, 22.64], [-3.58, -3.22, 22.52], [-4.96, 6.25, 22.55], [-4.9, 2.61, 23.56], [-8.67, 0.31, 23.55], [-4.43, -5.66, 24.0], [-4.92, 0.91, 24.01], [-4.5, -2.89, 35.96], [-5.56, -0.98, 33.96], [-3.53, -1.61, 31.79], [-6.87, -2.52, 29.51], [-4.5, -2.44, 27.4], [-2.41, -1.76, 24.0], [-6.6, 0.95, 35.96], [-7.67, 2.86, 33.96], [-5.63, 2.23, 31.79], [-9.14, 1.24, 29.82], [-5.65, 0.02, 25.99], [-7.96, 2.64, 26.09], [-6.45, -5.44, 35.96], [-7.52, -3.53, 33.96], [-5.48, -4.16, 31.79], [-3.0, 2.5, 29.57], [-6.36, -4.94, 27.73], [-7.0, -2.97, 24.0], [-8.56, -1.61, 35.96], [-9.63, 0.3, 33.96], [-7.59, -0.33, 31.79], [-5.04, 6.36, 29.71], [-3.47, 5.08, 27.57], [-8.23, -0.93, 25.47], [-2.54, -0.33, 35.96], [-3.61, 1.58, 33.96], [-1.57, 0.95, 31.79], [-5.12, -0.1, 29.91], [-2.7, -0.1, 27.88], [-1.76, 1.39, 25.57], [-4.65, 3.5, 35.96], [-5.71, 5.41, 33.96], [-3.68, 4.78, 31.79], [-2.99, -3.78, 29.82], [-5.66, 2.09, 27.98], [-5.4, 3.89, 25.46]], "largest_force_eV_per_A": 0.077}, "notes_on_the_results": {"warnings": ["The slab of B₄C carries a field, by which its levels are put 0.12 eV lower at the interface than in its middle. The values are less sure for that.", "Alone, the slab of B₄C has states deep in its gap, as a face that isn't fully reconstructed does. Its bare levels, the dipole and the work may therefore be far from a real surface's, and so may the line-up where the crystals hardly bond.", "The joined cell has rearranged, moving an atom of Sn in Sn by 3.6 Å, and another search could end elsewhere.", "The crystals have begun to react or mix, and the values include that. These atoms have lost at least half of their shortest bonds to their own crystal, and are bonded to the other: 1 Sn of Sn (from Sn to C).", "In the joined cell, through much of the slab of Sn, some distances between neighbours have changed by about 0.4 Å beyond any strain, so it may no longer have the structure that is named."]}, "run_times": ["structure search with the learned potential PET-MAD and D3 (216 atoms): 941 s on 16 vCPUs (AMD EPYC).", "r²SCAN+rVV10 potentials and edges of a bulk crystal in our DFT code (15 atoms): 5 s on 16 vCPUs (AMD EPYC).", "HSE06 band edges of a bulk crystal in our DFT code (15 atoms): 6 s on 16 vCPUs (AMD EPYC).", "r²SCAN+rVV10 relaxation of a slab in our DFT code, 6 runs (36 to 216 atoms): 30 to 1,160 s each on 16 vCPUs (AMD EPYC, Intel Xeon).", "r²SCAN+rVV10 single point of a slab in our DFT code, 5 runs (36 to 216 atoms): 45 to 411 s each on 16 vCPUs (AMD EPYC, Intel Xeon)."]}